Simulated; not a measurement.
{"film": "amorphous In–Hf oxide (In:Hf = 5:1)", "defect": "one H in an oxygen vacancy", "series": "Single H atoms in oxygen vacancies in amorphous In–Hf oxide (In:Hf = 5:1), from site to site", "method": "Plane-wave PAW DFT in our DFT code, at the one k-point (¼, ¼, ¼) and at the film's own fixed lattice. r²SCAN found the structures, with the middle of a smooth cutoff at 330 eV in the searches and then at 540 eV. HSE06, DD-PBE0 and HISS are single points at those structures, at 510 eV. DD-PBE0 has 1/ε∞ = 0.243 of exact exchange, by the film's calculated ε∞, and HISS is a double range-separated hybrid. An even number of electrons was relaxed without spin, and then tested for a lower magnetic state in r²SCAN, but in the hybrids only at saddles with a narrow gap. \"HSE06, relaxed\" is no single point, but has each structure converged again in HSE06. At each charge DFT relaxed starting structures about the site, and for a full shell that stayed there a learned potential proposed more. The lowest form at the site was taken, which needn't be the lowest in the cell. Where hops were searched, it then settled, step by step, into any lower minimum that it reaches with its electrons kept, either over less than 0.2 eV or, if that minimum is no hop away, by a way no higher than its lowest hop. Values are for the settled form unless they say otherwise. Only forms with the H on metal were searched, and a hydroxyl beside trapped electrons may lie lower, as one did by 1.1 eV in r²SCAN in a cell of amorphous SnO₂. Further electrons count as the defect's if a metal within 4.2 Å of the H has a good share of them, so their trap may be a new bond beside it. Some starts at −1 moved metals, an O or the H by 1 to 3 Å to make room for one, and how fast such a form arises is unknown. The learned potential followed up only the first round of those starts, and only where that gave a new or lower form. A hop moves an O or H by over 1.5 Å to another site, or changes what an H is bonded to. It keeps any trapped electrons at every minimum and saddle on its way, and in r²SCAN has a barrier back of at least 0.15 eV. Its barrier is r²SCAN's highest saddle over the start, with no zero-point energy or correction for images. Where it has several, those within 0.1 eV of that one were tested too, and some lower ones, as where its prefactor is large. Its rate adds the waiting time over any of them that lengthens the wait by a quarter or more in some method. An untested one may still be the slowest. A rate is along that one way, and counts no time in any minimum but the start. A hop's end may fall further. A single hop may be undone, so these aren't the activation energies of diffusion. Climbing-image nudged elastic bands (NEBs) ran towards the likeliest neighbouring minima. A saddle was sought at each hump, and any that converged was relaxed down both sides, until saddles, or NEBs with no hump, joined the two ends, or a few rounds had run. The lowest hops found are given, with each sort of end in turn. Rates are from harmonic transition-state theory with quantum modes and no thermal expansion, times Skodje and Truhlar's tunnelling factor for a parabolic barrier. A prefactor is one saddle's rate divided by exp(−barrier/kT), so it includes the zero-point energy, which the barrier leaves out. Every method's rate has r²SCAN's prefactor, in which any other mode within 15 cm⁻¹ of zero counts as 15. The modes are the whole cell's, at the lower cutoff. Structures and charges are r²SCAN's. A metal counts as bonded to O and to H within 2.65 and 2.45 Å for In and 2.75 and 2.45 Å for Hf. A bond to O is broken or made if it passes that by 0.15 Å on both sides. Coordinates are in Å from the O, the vacant site, the H or the middle of two H.", "film's_making": "The film is modelled by 6 cubic and periodic cells of 155 atoms, with no surface and no hydrogen of their own. They're fully oxidised (In at +3, Hf at +4), so no cation dopes them, and they have no carriers. A learned potential cooled each from a melt, at 30 K/ps from 1,900 to 700 K, at no pressure. Its cations began mixed at random, and cells so small can't show whether they would separate. 5 more of this film's cells were dropped for beginning to crystallise. r²SCAN relaxed the cells to zero pressure, though a cube keeps a shear stress, mostly of 1 to 2 GPa, and aged them: it put a vacancy (neutral, and +2) or a proton at each O, or a hydride beside each metal atom, relaxed, undid that and relaxed again, and kept forms that were over 0.04 eV lower with no O–O or metal–metal bond. A wider search can still find lower ones. A sputtered or ALD film isn't made so, and its structure may differ.", "known_errors": "A random sample of defects was repeated, across some tens of amorphous oxides of In or Sn with various other cations. At the same structures, 55 r²SCAN barriers differed in VASP by 0.04 eV (root mean square; 5% of their mean). Against the RPA at the same structures, 227 barriers differed by 14% of their mean in r²SCAN, 8% in HSE06, 7% in DD-PBE0 and 18% in HISS (root mean squares). On average r²SCAN's were 7% lower, and HISS's 7% higher. The following tests are of the same methods in amorphous In–Ga–Zn oxides, and not in this film. At 34 sites r²SCAN's search was repeated with twice the effort and another seed. Of their 50 lowest barriers, 37 stayed within 0.05 eV. The rest moved by a median of 24%, and three several-fold, mostly as the defect began in another form. At the full cutoff and with opposite finite differences, 12 hops' r²SCAN prefactors moved by 0.08 of a decade (root mean square; 20%), but the harmonic approximation itself wasn't tested. Converged again in cells eight times as large, in r²SCAN at the lower cutoff, 61 barriers moved by 0.10 eV (root mean square; 12% of their mean), and most where the defect rearranges the film widely. Nine more had saddles whose filled level lay over r²SCAN's conduction edge or within 0.3 eV of it, and at least four of those ionised. Even with their electrons kept at the defect, the nine fell by 25% on average (17% in HSE06 at those structures), and two by over 75%.", "lab_check": "Nothing that this method gives for defects in this film has been checked against measurements. Against six measured amorphous oxides with Sn or Mg, HSE06's gaps were on average 31% too narrow, and HISS's and DD-PBE0's 12 and 15% off (root mean squares). What follows is of the same method in oxides of In, Ga and Zn alone. We found no measured barrier or rate that is known to be this defect's, so these values are unchecked. Models of films' anneals and transistors' drift that were built on like calculations have missed their tests against measurements.", "cell": {"atoms": "In50 Hf10 O95", "side_Å": 12.64, "film's_density_g/cm³": 7.47}, "site": "cell 1, site 90 (In3Hf), an O that was chosen at random, apart from its cell's others", "charges": [{"charge": "+1", "start": {"vacant_O_site_in_the_perfect_film": {"its_metals_(and_how_many_O_each_has)": "In at 2.10 Å (6 O), In at 2.12 Å (6 O), Hf at 2.13 Å (5 O), In at 2.64 Å (5 O)", "Bader_charge_e": -1.32, "electron's_potential_energy_over_the_mean_at_O_eV": 0.09}, "hydrogen_is": "H on metal", "hydrogen": [{"nearest_O_Å": 2.585, "its_metals": "In at 1.91 Å (5 O), In at 1.99 Å (5 O)", "Bader_charge_e": -0.5}]}, "search": "36 relaxations at neighbouring places, 26 NEBs and 36 saddles", "ionising": "It can give electrons to the conduction band, as it becomes a hydroxyl. In r²SCAN the lowest such way found has its top 1.18 eV over the start. That is only an upper bound, and has no rate, since the band lies well over its true edge at this k-point. That way is lower than any hop that was found at this charge, so in r²SCAN it would probably ionise first.", "hops": [{"hop": "H moves among the metals", "saddles_on_the_way": 3, "H_moves_Å": [3.11], "film's_change": {"furthest_move": "O by 1.90 Å", "move_over_0.5_Å": "3 O, 1 In and 2 Hf", "bonds_broken": "1 In–O and 1 Hf–O", "bonds_made": "5 In–O and 1 Hf–O"}, "saddle": {"its_unstable_mode_moves_most": "H", "hydrogen": [{"nearest_O_Å": 2.451, "its_metals": "In at 1.75 Å (4 O), In at 1.95 Å (4 O)", "Bader_charge_e": -0.37}], "atoms_within_3.5_Å_of_the_moving_H_xyz": "H 0.00 0.00 0.00; In 0.31 -0.43 -1.67; In -0.63 1.54 1.02; O 0.03 2.31 -0.83; O 1.78 -1.62 -0.77; O -2.31 0.14 1.12; O -1.68 -1.72 -1.10; O 0.05 0.40 2.69; O -0.49 -2.40 1.74; Hf -2.97 -0.22 -0.81; O 2.63 1.15 1.24; In 3.31 -0.58 0.31; O -2.65 1.94 -0.94; Hf -1.83 -1.19 2.74; O 1.49 0.70 -3.09", "imaginary_wavenumber_cm⁻¹": 66}, "end": {"hydrogen_is": "H on metal", "hydrogen": [{"nearest_O_Å": 2.472, "its_metals": "In at 1.81 Å (5 O), In at 1.95 Å (4 O)", "Bader_charge_e": -0.41}]}, "end_over_the_start_eV": {"r²SCAN": 0.67, "HSE06": 0.7, "DD-PBE0": 0.7, "HISS": 0.74, "HSE06, relaxed": 0.7}, "barrier_eV": {"r²SCAN": 1.2, "HSE06": 1.47, "DD-PBE0": 1.45, "HISS": 1.76, "HSE06, relaxed": 1.45}, "barrier's_range_across_methods": {"eV": 0.56, "percent_of_their_mean": 38}, "zero-point_change_eV": -0.07, "rates": {"100 °C": {"prefactor_THz": 97.0, "log10_of_the_rate_per_second": {"r²SCAN": -2.2, "HSE06": -5.8, "DD-PBE0": -5.6, "HISS": -9.8, "HSE06, relaxed": -5.6}, "range_in_decades": 7.6, "H's_rate_over_D's": 0.9}, "250 °C": {"prefactor_THz": 82.0, "log10_of_the_rate_per_second": {"r²SCAN": 2.4, "HSE06": -0.2, "DD-PBE0": -0.1, "HISS": -3.1, "HSE06, relaxed": -0.1}, "range_in_decades": 5.4, "H's_rate_over_D's": 0.9}, "400 °C": {"prefactor_THz": 78.0, "log10_of_the_rate_per_second": {"r²SCAN": 4.9, "HSE06": 2.9, "DD-PBE0": 3.0, "HISS": 0.7, "HSE06, relaxed": 3.0}, "range_in_decades": 4.2, "H's_rate_over_D's": 0.9}}}, {"hop": "from H on metal to a hydroxyl", "saddles_on_the_way": 1, "H_moves_Å": [1.98], "film's_change": {"furthest_move": "O by 0.73 Å", "move_over_0.5_Å": "2 O, 1 In and 1 Hf", "bonds_broken": "2 In–O and 1 Hf–O", "bonds_made": "3 In–O"}, "saddle": {"its_unstable_mode_moves_most": "H", "hydrogen": [{"nearest_O_Å": 1.5, "its_metals": "In at 1.79 Å (4 O), Hf at 2.45 Å (5 O)", "Bader_charge_e": -0.07}], "atoms_within_3.5_Å_of_the_moving_H_xyz": "H 0.00 0.00 0.00; O -1.45 -0.34 0.17; In 1.08 0.03 -1.43; Hf -0.36 -0.35 2.40; O -0.01 1.74 2.04; O 1.07 -1.57 1.98; In -1.63 -2.00 -1.40; O -0.21 1.09 -2.78; O 0.16 -1.62 -2.52; In -2.81 1.28 -0.23; O 1.57 2.34 -1.31; In 0.94 2.92 0.60; In 2.86 -0.69 1.26", "imaginary_wavenumber_cm⁻¹": 1035}, "end": {"hydrogen_is": "a hydroxyl", "hydrogen": [{"nearest_O_Å": 0.979, "next_O_Å": 2.67, "between_those_O_Å": 3.24, "nearest_O's_metals": "In at 2.16 Å (6 O), In at 2.27 Å (6 O)", "Bader_charge_e": 0.49}], "trapped_electrons": {"of_the_highest_filled_level": "In with 4 O has 23% (and gains 0.85 e), In with 5 O has 8% (and gains 0.18 e)", "closest_of_those_metals": "In–In at 3.07 Å, against 3.70 in the perfect film"}}, "end_over_the_start_eV": {"r²SCAN": 0.29, "HSE06": 0.05, "DD-PBE0": 0.08, "HISS": 0.1, "HSE06, relaxed": 0.03}, "barrier_eV": {"r²SCAN": 1.21, "HSE06": 1.13, "DD-PBE0": 1.15, "HISS": 1.24, "HSE06, relaxed": 1.13}, "barrier's_range_across_methods": {"eV": 0.11, "percent_of_their_mean": 10}, "zero-point_change_eV": -0.01, "rates": {"100 °C": {"prefactor_THz": 24.0, "log10_of_the_rate_per_second": {"r²SCAN": -3.0, "HSE06": -1.9, "DD-PBE0": -2.2, "HISS": -3.4, "HSE06, relaxed": -1.9}, "range_in_decades": 1.5, "H's_rate_over_D's": 2.5}, "250 °C": {"prefactor_THz": 16.0, "log10_of_the_rate_per_second": {"r²SCAN": 1.5, "HSE06": 2.3, "DD-PBE0": 2.1, "HISS": 1.2, "HSE06, relaxed": 2.3}, "range_in_decades": 1.1, "H's_rate_over_D's": 1.8}, "400 °C": {"prefactor_THz": 13.0, "log10_of_the_rate_per_second": {"r²SCAN": 4.1, "HSE06": 4.6, "DD-PBE0": 4.5, "HISS": 3.8, "HSE06, relaxed": 4.7}, "range_in_decades": 0.9, "H's_rate_over_D's": 1.6}}}, {"hop": "from H on metal to a hydroxyl", "saddles_on_the_way": 2, "H_moves_Å": [2.81], "film's_change": {"furthest_move": "In by 1.26 Å", "move_over_0.5_Å": "2 In, 5 O and 1 Hf", "bonds_broken": "5 In–O and 1 Hf–O", "bonds_made": "7 In–O and 1 Hf–O"}, "saddle": {"its_unstable_mode_moves_most": "H", "hydrogen": [{"nearest_O_Å": 1.568, "its_metals": "In at 1.82 Å (4 O), In at 2.39 Å (5 O)", "Bader_charge_e": -0.06}], "atoms_within_3.5_Å_of_the_moving_H_xyz": "H 0.00 0.00 0.00; O 0.89 0.37 -1.23; In -1.76 0.45 0.06; In 0.49 -0.31 2.32; O 1.96 0.83 1.39; In 1.34 2.28 -0.06; O -0.79 2.53 -0.03; O 0.56 -2.22 1.35; O -2.17 -1.24 -1.35; In 2.65 -0.90 -1.30; In 0.21 0.35 -3.32", "imaginary_wavenumber_cm⁻¹": 1095}, "end": {"hydrogen_is": "a hydroxyl", "hydrogen": [{"nearest_O_Å": 0.973, "next_O_Å": 2.58, "between_those_O_Å": 3.27, "nearest_O's_metals": "In at 2.22 Å (6 O), In at 2.26 Å (6 O), In at 2.59 Å (6 O)", "Bader_charge_e": 0.56}], "trapped_electrons": {"of_the_highest_filled_level": "In with 4 O has 23% (and gains 0.79 e), In with 5 O has 9% (and gains 0.23 e)", "closest_of_those_metals": "In–In at 3.07 Å, against 3.70 in the perfect film"}}, "end_over_the_start_eV": {"r²SCAN": -0.02, "HSE06": -0.25, "DD-PBE0": -0.22, "HISS": -0.15, "HSE06, relaxed": -0.26}, "barrier_eV": {"r²SCAN": 1.28, "HSE06": 1.2, "DD-PBE0": 1.22, "HISS": 1.33, "HSE06, relaxed": 1.19}, "barrier's_range_across_methods": {"eV": 0.14, "percent_of_their_mean": 11}, "zero-point_change_eV": 0.0, "rates": {"100 °C": {"prefactor_THz": 3.3, "log10_of_the_rate_per_second": {"r²SCAN": -4.7, "HSE06": -3.7, "DD-PBE0": -3.9, "HISS": -5.5, "HSE06, relaxed": -3.6}, "range_in_decades": 1.9, "H's_rate_over_D's": 2.6}, "250 °C": {"prefactor_THz": 2.1, "log10_of_the_rate_per_second": {"r²SCAN": 0.0, "HSE06": 0.8, "DD-PBE0": 0.6, "HISS": -0.5, "HSE06, relaxed": 0.9}, "range_in_decades": 1.3, "H's_rate_over_D's": 1.8}, "400 °C": {"prefactor_THz": 1.8, "log10_of_the_rate_per_second": {"r²SCAN": 2.7, "HSE06": 3.3, "DD-PBE0": 3.1, "HISS": 2.3, "HSE06, relaxed": 3.4}, "range_in_decades": 1.0, "H's_rate_over_D's": 1.6}}}]}], "note_on_the_runs": "A run of rough relaxations has up to four, with the time of all and the steps of the longest.", "run_times": ["rough r²SCAN relaxations of a search, in our DFT code, 9 runs (155 atoms): 519 to 2,380 s each on 4 vCPUs (AMD EPYC, Intel Xeon).", "rough r²SCAN bands, with their saddles and descents, in our DFT code, 26 runs (155 atoms): 158 to 3,786 s each on 4 vCPUs (AMD EPYC, Intel Xeon).", "r²SCAN saddle search and single point, in our DFT code, 4 runs (155 atoms): 329 to 425 s each on 8 vCPUs (AMD EPYC).", "single points in HSE06, DD-PBE0, HISS, with the search for lower states, in our DFT code, 6 runs (155 atoms): 44 to 62 s each on one H100.", "HSE06 saddle search and single point, in our DFT code, 2 runs (155 atoms): 33 to 35 s each on one H100.", "r²SCAN relaxation and single point, in our DFT code, 3 runs (155 atoms): 349 to 429 s each on 8 vCPUs (AMD EPYC).", "HSE06 relaxation and single point, in our DFT code, 3 runs (155 atoms): 23 to 48 s each on one H100.", "the whole cell's rough r²SCAN force constants, by finite differences, in our DFT code, 4 runs (155 atoms): 169 to 208 s each on one H100.", "HSE06 saddle search and single point, in our DFT code (155 atoms): 796 s on 16 vCPUs (AMD EPYC)."]}